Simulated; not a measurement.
{"formula": "Sc2PdSi3", "space_group": "P6/mmm", "property": "plasma frequency and Fermi velocity", "method": {"name": "r²SCAN", "program": "The DFT code and BoltzTraP2 26.3.1", "known_error": "In our tests on 28 metals, its plasma frequencies missed the measured ones by 13% in the median and were mostly too high, most of all in the magnets Fe and FeSn, at 1.7 and 2.6 times the measured."}, "notes": ["BoltzTraP2 interpolated the bands from 247 irreducible k-points. The sums over the Fermi surface are at 300 K, without spin–orbit coupling. The plasma frequency is Drude's, unscreened. All electrons are taken to have one mean free path λ, which isn't calculated. Correlations that make electrons heavier are left out."], "caution": "The crystal's structure or ground state is in some doubt; see the notes after the results.", "values": {"plasma_frequency_eV": 3.33, "rms_fermi_velocity_1e5_m_per_s": 4.02, "resistivity_times_mean_free_path_1e-16_ohm_m2": 19.1, "lowest_plasma_frequency_eV": 3.28, "highest_plasma_frequency_eV": 3.45, "resistivity_times_mean_free_path_along_best_axis_1e-16_ohm_m2": 16.8, "resistivity_times_mean_free_path_along_worst_axis_1e-16_ohm_m2": 20.5}, "structure": {"cell": {"a": 7.99, "c": 3.73}, "sites": [["Sc", "1a", 0, 0, 0], ["Sc", "3f", 0.5, 0, 0], ["Pd", "2d", "1/3", "2/3", 0.5], ["Si", "6m", 0.1657, 0.3314, 0.5]], "relaxed_in": "r²SCAN", "starting_structure": "a guess, made by putting other elements into another crystal's structure, and relaxing or resizing it with learned potentials"}, "ground_state": {"method": "r²SCAN", "program": "dft", "energy_above_hull_meV_per_atom": 46, "magnetic_order": "none"}, "notes_on_the_results": {"notes": ["The plasma frequency is 3.28 eV in the ab plane and 3.45 along c, with a root mean square of 3.33. On their own k-mesh, these sums have 0.45 states per eV and atom at the Fermi level.", "The resistivity times λ is 20.5 × 10⁻¹⁶ Ω m² in the ab plane and 16.8 along c, with a harmonic mean of 19.1.", "The remaining notes are on the crystal's structure and ground state.", "Learned potentials relaxed some other structures of this formula and put them higher, and DFT didn't calculate them, so one may still be lower."]}, "run_times": {"this_property": ["r²SCAN single point with band energies (12 atoms, 275 k-points, bands at 49 k-points): 15 s on 4 vCPUs (AMD EPYC).", "r²SCAN single point with band energies, 4 runs (12 atoms, 275 k-points): from 9 s (bands at 120 k-points) to 14 s (bands at 320 k-points) on 16 vCPUs (AMD EPYC), summing to 44 s.", "BoltzTraP2, band interpolation and Boltzmann transport, 3 runs (12 atoms, 6 bands): from 4 s (49 irreducible k-points) to 5 s (247 irreducible k-points) on 4 vCPUs (AMD EPYC), summing to 13 s.", "Together these used 14 vCPU-minutes."]}}